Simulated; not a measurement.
{"formula": "Bi16Te3", "space_group": "R-3m", "property": "Bader charges", "method": {"name": "r²SCAN+rVV10, with Bader's analysis of the density", "program": "our DFT code", "known_error": "In our tests on over 100 crystals, our DFT code's and VASP's mean charges of an element differed by 0.01 e in the median, and by about 0.3 e at most, in perchlorates, where our DFT code's match a calculation with all the electrons."}, "notes": ["Sites are numbered by element in the order of the structure's list, and are given only where an element's atoms differ by 0.05 e or more.", "A Bader charge is not an oxidation state: in a salt it's usually smaller, and in an alloy it also counts how the atoms share the space.", "Our own script averages the atoms' charges, and gives any maximum of the density on a bond between two like atoms of a non-metal or metalloid to those atoms.", "Electrons between the atoms, as in an electride, count as an atom's unless the density has a maximum there.", "The values leave out spin–orbit coupling."], "caution": "The crystal's structure or ground state is in some doubt; see the notes after the results.", "values": {"mean_charges_e": {"Bi": 0.1, "Te": -0.54}, "charges_of_unlike_sites_e": {"Bi1": 0.11, "Bi2": -0.01, "Bi3": 0.0, "Bi4": 0.0, "Bi5": -0.03, "Bi6": 0.72, "Bi7": 0.01, "Bi8": 0.0, "Te1": -0.64, "Te2": -0.48}, "mean_basin_volumes_Å3": {"Bi": 34.6, "Te": 38.7}}, "structure": {"cell": {"a": 4.495, "c": 114.861}, "sites": [["Bi", "6c", 0, 0, 0.0535], ["Bi", "6c", 0, 0, 0.1032], ["Bi", "6c", 0, 0, 0.1596], ["Bi", "6c", 0, 0, 0.209], ["Bi", "6c", 0, 0, 0.2657], ["Bi", "6c", 0, 0, 0.3162], ["Bi", "6c", 0, 0, 0.4224], ["Bi", "6c", 0, 0, 0.4718], ["Te", "3a", 0, 0, 0], ["Te", "6c", 0, 0, 0.3651]], "relaxed_in": "r²SCAN+rVV10", "starting_structure": "a guess, made by putting other elements into another crystal's structure, and relaxing or resizing it with learned potentials"}, "ground_state": {"method": "r²SCAN+rVV10", "program": "our DFT code", "energy_above_hull_meV_per_atom": 3, "magnetic_order": "none"}, "notes_on_the_results": {"notes": ["The remaining notes are on the crystal's structure and ground state.", "The ground state's bands, in r²SCAN+rVV10, touch or overlap only slightly, and that functional can close a real gap."]}, "run_times": {"this_property": ["Our DFT code, r²SCAN+rVV10 single point with Bader charges (19 atoms, 169 k-points): 32 s on 16 vCPUs (AMD EPYC)."]}}